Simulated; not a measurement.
{"material": "F-43m AlSb(110) on I-42d CdSnP₂(101)", "family": "junctions of semiconductors and insulators", "design": {"substrate": "CdSnP2", "film": "AlSb", "fit": 1}, "method": "One abrupt interface between two stoichiometric slabs in vacuum, at 0 K, with the film strained to the substrate. Indices are on the axes of each space group's standard setting. Each crystal was relaxed beforehand in r²SCAN+rVV10 in VASP. The learned potential PET-MAD ranked its faces and endings, and with D3 chose the arrangement, and but for magnetic metals and some other magnets set the film's thinning and inner displacements and each slab's far face, which DFT holds as they are. r²SCAN+rVV10 in our DFT code (PAW, 480 eV, dipole correction) relaxed up to 6 Å on each side of the interface, and the same atoms of each slab alone, for up to three pairs of endings. The values are those of the pair with the highest work of separation less the cost of its two cuts, which is the potential's less what the bare slabs gain in DFT. Band edges are those of the unstrained bulk crystals in HSE06, plus any spin–orbit shift from r²SCAN in VASP, lined up by the atoms' potentials in each slab's middle, and followed to the interface along any field there.", "check_against_measurements": {"summary": "The valence offsets were compared with published measurements on 103 pairs, whatever face was measured, and the conduction offsets on 40, many of them derived from measured gaps. They were 0.91 and 0.93 eV off (root mean square). Half of the valence offsets were within 0.38 eV, but 19 missed by over 1 eV, and the worst by 3.9 eV. Sorted afterwards, those with a face that is said to be made neutral by a partly filled plane, or with a warning of a field, did no better than predicting no change, and those with a gap of over 6 eV were about 1.2 eV off. The work and the dipole are unchecked. About a fifth of the library was added after this comparison: most of its magnets, ordered alloys and semimetals, every crystal of over 24 atoms, and those with Pr, Nd or a noble gas.", "properties": {"valence offset": {"bar": "missed, with a mean error in a change of 0.92 eV, against a bar of 0.35 and 1.76 for predicting no change", "least_change_taken_as_resolved": "0.95 eV"}, "conduction offset": {"bar": "missed, with a mean error in a change of 0.70 eV, against a bar of 0.35 and 1.42 for predicting no change", "least_change_taken_as_resolved": "0.95 eV"}}}, "known_limit": "Our DFT code often warns that a k-mesh, which is shifted off Γ, lacks the crystal's symmetry. For 107 bulk crystals with that warning, the HSE06 gaps were within 0.1 eV of VASP's. Its effect on the slabs is untested.", "warnings": ["Nothing tests how far the two crystals would react in time, or whether this interface could be grown. Other faces, endings or oxygen contents can give very different values."], "caution": "Some of these results are doubtful; see the notes after them.", "substrate": {"formula": "CdSnP2", "space_group": "I-42d", "lattice_lengths_A": [5.911, 5.911, 11.564], "face": "(101)", "cells_in_the_ending": 2, "outer_planes_before_relaxing": "Cd, P at 0.7 Å, Cd at 1.3 Å, P₂ at 2.0 Å", "on_the_relaxed_bare_face": "each element's outermost atom lies at a depth of 0.0 Å for P, 0.5 Å for Cd and 2.1 Å for Sn", "hse06_gap_eV": 1.2, "r2scan_rvv10_gap_without_spin_orbit_coupling_eV": 0.82, "spin_orbit_coupling_included": true, "bare_ionisation_energy_eV": 5.38, "bare_electron_affinity_eV": 4.18}, "film": {"formula": "AlSb", "space_group": "F-43m", "lattice_lengths_A": [6.165, 6.165, 6.165], "face": "(110)", "cells_in_the_ending": 1, "outer_planes_before_relaxing": "AlSb, AlSb at 2.2 Å", "on_the_relaxed_bare_face": "each element's outermost atom lies at a depth of 0.0 Å for Sb and 0.8 Å for Al", "note": "The lattice lengths are the unstrained crystal's, and the bare levels the strained film's.", "hse06_gap_eV": 1.55, "r2scan_rvv10_gap_without_spin_orbit_coupling_eV": 1.45, "spin_orbit_coupling_included": true, "bare_ionisation_energy_eV": 4.98, "bare_electron_affinity_eV": 3.42}, "fit": "3 cells of AlSb(110) on 2 of CdSnP₂(101), with [001] along [010], in 76.8 Å² and 146 atoms; the film is strained by −0.7% and −4.1% in the plane and +2.0% along its normal", "values": {"valence_offset_eV": 0.89, "conduction_offset_eV": 1.24, "work_of_separation_J_per_m2": 0.96, "shortest_distance_across_A": 2.3, "interface_dipole_eV": 0.48, "alignment": "staggered (type II), with the lower conduction edge in CdSnP₂ and the higher valence edge in AlSb"}, "standard_errors": {}, "definitions": {"valence_offset_eV": "The film's valence edge less the substrate's.", "conduction_offset_eV": "The film's conduction edge less the substrate's.", "work_of_separation_J_per_m2": "The energy to part the interface into two relaxed slabs, with the film still strained.", "shortest_distance_across_A": "The shortest distance between an atom of the substrate and one of the film.", "interface_dipole_eV": "How far joining raises the film's levels against the substrate's, from where a common vacuum level puts them."}, "search": ["the learned potential PET-MAD, with D3's dispersion, relaxed 32 placings of 2 pairs of endings, and has a work of separation of 1.06 J/m² for this one", "CdSnP₂(101) is made neutral by a partly filled outer plane, and ends, before relaxing and in 2 cells of its face, in Cd, P at 0.7 Å, Cd at 1.3 Å, P₂ at 2.0 Å", "AlSb ends, before relaxing and in one cell of its face, in AlSb, AlSb at 2.2 Å"], "other_endings": ["in the same DFT with CdSnP₂ ending in P, Cd₂ at 0.7 Å, P₂ at 1.4 Å, Sn₂ at 2.0 Å, which ranks 0.08 J/m² behind: valence offset +0.40 eV, conduction offset +0.76 eV, dipole +0.25 eV and work of separation 0.93 J/m², with a bare ionisation energy of 5.13 eV for CdSnP₂ and Al–P nearest across (its joined cell's furthest atom, of Cd, moved 2.47 Å; less sure, for a rearranged joined cell and a rearranged bare slab)"], "bonding": "shortest distance across 2.30 Å (Al–P, the film's atom first); contacts within 1.17 times their covalent radii and 0.7 Å of both atoms' shortest: Al–P 5.2 per nm² at 2.30–2.47 Å, Sb–Cd 2.6 per nm² at 2.75–2.90 Å, Al–Cd 1.3 per nm² at 2.86 Å, Sb–Sn 1.3 per nm² at 2.91 Å", "structure": {"cell_A": [[5.911, 0.0, 0.0], [0.0, 12.987, 0.0], [0.0, 0.0, 64.0]], "symbols": "Cd P Cd P P Sn Sn P P Sn Sn P P Cd Cd P P Cd Cd P P Sn Sn P P Sn Sn P P Cd Cd P P Cd Cd P P Sn Sn P P Sn Sn P P Cd Cd P P Cd Cd P P Sn Sn P P Sn Sn P P Cd Cd P P Cd Cd P P Sn Sn P P Sn Sn P P Cd P Cd Al Sb Al Sb Al Sb Al Sb Al Sb Al Sb Al Sb Al Sb Al Sb Al Sb Al Sb Al Sb Al Sb Al Sb Al Sb Al Sb Al Sb Al Sb Al Sb Al Sb Al Sb Al Sb Al Sb Al Sb Al Sb Al Sb Al Sb Al Sb Al Sb Al Sb Al Sb Al Sb Al Sb", "substrate_atoms": 80, "positions_from_the_learned_potential_A": [[2.9, 6.57, 7.41], [1.1, 8.11, 6.96], [2.49, 9.85, 8.2], [1.28, 12.09, 8.39], [4.63, 5.2, 8.49], [2.62, 0.81, 9.57], [0.01, 7.31, 9.08], [4.44, 9.29, 9.75], [1.44, 2.95, 9.5], [5.85, 11.26, 10.38], [2.99, 4.75, 10.4], [4.5, 0.3, 11.08], [1.49, 6.7, 11.04], [0.09, 2.34, 11.66], [2.93, 8.7, 11.75], [1.41, 10.69, 12.36], [4.4, 4.19, 12.39], [2.96, 12.64, 13.04], [0.0, 6.14, 13.04], [1.48, 1.63, 13.73], [4.43, 8.12, 13.73], [2.96, 3.57, 14.35], [0.0, 10.06, 14.35], [4.48, 12.02, 15.01], [1.52, 5.53, 15.01], [0.0, 1.0, 15.67], [2.96, 7.49, 15.67], [4.43, 2.93, 16.28], [1.48, 9.43, 16.28], [0.0, 4.91, 16.98], [2.96, 11.41, 16.98], [1.43, 0.38, 17.64], [4.39, 6.87, 17.64], [2.96, 2.34, 18.3], [0.0, 8.83, 18.3], [1.48, 4.32, 19.0], [4.43, 10.81, 19.0], [2.96, 6.26, 19.61], [0.0, 12.75, 19.61], [4.48, 1.73, 20.27], [1.52, 8.22, 20.27], [0.0, 3.69, 20.93], [2.96, 10.18, 20.93], [4.43, 5.62, 21.55], [1.48, 12.12, 21.55], [0.0, 7.61, 22.25], [2.96, 1.11, 22.25], [1.43, 3.07, 22.9], [4.39, 9.57, 22.9], [2.96, 5.03, 23.56], [0.0, 11.52, 23.56], [1.48, 7.01, 24.26], [4.43, 0.52, 24.26], [2.96, 8.95, 24.88], [0.0, 2.46, 24.88], [4.48, 4.42, 25.54], [1.52, 10.91, 25.54], [0.0, 6.38, 26.19], [2.96, 12.87, 26.19], [4.43, 8.32, 26.81], [1.48, 1.82, 26.81], [0.0, 10.3, 27.51], [2.96, 3.8, 27.51], [1.47, 5.84, 28.16], [4.38, 12.2, 28.2], [3.01, 7.77, 28.92], [0.02, 1.15, 28.75], [1.43, 9.67, 29.65], [4.54, 3.21, 29.35], [2.98, 11.6, 30.2], [5.88, 5.2, 30.03], [4.45, 7.05, 31.11], [1.61, 0.64, 30.68], [0.12, 9.01, 31.73], [3.07, 2.62, 31.25], [4.49, 10.95, 32.22], [1.59, 4.64, 31.84], [0.13, 12.95, 32.62], [4.64, 2.02, 33.04], [0.36, 3.67, 33.9], [2.97, 6.08, 56.22], [1.73, 8.25, 57.04], [0.54, 8.25, 54.65], [4.93, 6.08, 54.48], [3.44, 6.08, 52.28], [1.93, 8.24, 52.35], [0.51, 8.23, 50.1], [4.92, 6.07, 50.1], [3.47, 6.07, 47.87], [1.96, 8.23, 47.87], [0.51, 8.23, 45.65], [4.92, 6.07, 45.65], [3.47, 6.07, 43.42], [1.96, 8.23, 43.42], [0.51, 8.23, 41.2], [4.92, 6.07, 41.2], [3.47, 6.13, 39.01], [1.87, 8.23, 38.85], [0.47, 8.26, 36.5], [4.88, 6.09, 36.77], [2.95, 6.26, 32.89], [1.78, 8.43, 34.03], [2.97, 10.41, 56.22], [1.73, 12.57, 57.04], [0.54, 12.58, 54.65], [4.93, 10.41, 54.48], [3.44, 10.41, 52.28], [1.93, 12.57, 52.35], [0.51, 12.56, 50.1], [4.92, 10.4, 50.1], [3.47, 10.4, 47.87], [1.96, 12.56, 47.87], [0.51, 12.56, 45.65], [4.92, 10.4, 45.65], [3.47, 10.4, 43.42], [1.96, 12.56, 43.42], [0.51, 12.56, 41.2], [4.92, 10.4, 41.2], [3.48, 10.34, 38.92], [2.0, 12.52, 39.02], [0.46, 12.51, 36.88], [4.82, 10.39, 36.56], [3.33, 10.67, 34.3], [1.87, 12.81, 34.74], [2.97, 1.75, 56.22], [1.73, 3.92, 57.04], [0.54, 3.92, 54.65], [4.93, 1.75, 54.48], [3.44, 1.75, 52.28], [1.93, 3.91, 52.35], [0.51, 3.9, 50.1], [4.92, 1.74, 50.1], [3.47, 1.74, 47.87], [1.96, 3.9, 47.87], [0.51, 3.9, 45.65], [4.92, 1.74, 45.65], [3.47, 1.74, 43.42], [1.96, 3.9, 43.42], [0.51, 3.9, 41.2], [4.92, 1.74, 41.2], [3.47, 1.74, 39.02], [2.03, 3.94, 39.04], [0.63, 4.07, 36.81], [5.08, 1.81, 36.94], [3.38, 1.99, 34.96], [2.81, 4.68, 35.15]], "relaxed_positions_A": [[2.9, 6.57, 7.41], [1.1, 8.11, 6.96], [2.49, 9.85, 8.2], [1.28, 12.09, 8.39], [4.63, 5.2, 8.49], [2.62, 0.81, 9.57], [0.01, 7.31, 9.08], [4.44, 9.29, 9.75], [1.44, 2.95, 9.5], [5.85, 11.26, 10.38], [2.99, 4.75, 10.4], [4.5, 0.3, 11.08], [1.49, 6.7, 11.04], [0.09, 2.34, 11.66], [2.93, 8.7, 11.75], [1.41, 10.69, 12.36], [4.4, 4.19, 12.39], [2.96, 12.64, 13.04], [0.0, 6.14, 13.04], [1.48, 1.63, 13.73], [4.43, 8.12, 13.73], [2.96, 3.57, 14.35], [0.0, 10.06, 14.35], [4.48, 12.02, 15.01], [1.52, 5.53, 15.01], [0.0, 1.0, 15.67], [2.96, 7.49, 15.67], [4.43, 2.93, 16.28], [1.48, 9.43, 16.28], [0.0, 4.91, 16.98], [2.96, 11.41, 16.98], [1.43, 0.38, 17.64], [4.39, 6.87, 17.64], [2.96, 2.34, 18.3], [0.0, 8.83, 18.3], [1.48, 4.32, 19.0], [4.43, 10.81, 19.0], [2.96, 6.26, 19.61], [0.0, 12.75, 19.61], [4.48, 1.73, 20.27], [1.52, 8.22, 20.27], [0.0, 3.69, 20.93], [2.96, 10.18, 20.93], [4.43, 5.62, 21.55], [1.48, 12.12, 21.55], [0.0, 7.61, 22.25], [2.96, 1.11, 22.25], [1.43, 3.07, 22.9], [4.39, 9.57, 22.9], [2.96, 5.03, 23.56], [0.0, 11.52, 23.56], [1.48, 7.01, 24.26], [4.43, 0.52, 24.26], [2.96, 8.95, 24.88], [0.0, 2.46, 24.88], [4.48, 4.42, 25.54], [1.52, 10.91, 25.54], [0.0, 6.38, 26.19], [2.96, 12.87, 26.19], [4.43, 8.32, 26.81], [1.48, 1.82, 26.81], [0.0, 10.3, 27.51], [2.96, 3.8, 27.51], [1.47, 5.84, 28.15], [4.36, 12.19, 28.2], [3.01, 7.76, 28.95], [0.0, 1.14, 28.76], [1.41, 9.65, 29.65], [4.54, 3.22, 29.35], [2.95, 11.58, 30.22], [5.9, 5.19, 30.05], [4.44, 7.03, 31.1], [1.6, 0.64, 30.67], [0.1, 8.99, 31.75], [3.06, 2.62, 31.25], [4.49, 10.97, 32.21], [1.58, 4.6, 31.88], [0.1, 12.97, 32.63], [4.6, 2.02, 33.06], [0.4, 3.6, 33.95], [2.99, 6.1, 56.22], [1.75, 8.26, 57.05], [0.56, 8.27, 54.65], [4.95, 6.1, 54.48], [3.46, 6.1, 52.29], [1.95, 8.26, 52.35], [0.53, 8.25, 50.1], [4.94, 6.09, 50.1], [3.49, 6.09, 47.87], [1.98, 8.25, 47.87], [0.53, 8.25, 45.65], [4.94, 6.09, 45.65], [3.49, 6.09, 43.42], [1.98, 8.25, 43.42], [0.53, 8.25, 41.2], [4.94, 6.09, 41.2], [3.54, 6.13, 38.95], [1.94, 8.25, 38.89], [0.57, 8.26, 36.56], [4.92, 6.18, 36.68], [2.99, 6.2, 32.93], [1.82, 8.4, 34.03], [2.99, 10.43, 56.22], [1.75, 12.59, 57.05], [0.56, 12.6, 54.65], [4.95, 10.43, 54.48], [3.46, 10.42, 52.29], [1.95, 12.59, 52.35], [0.53, 12.58, 50.1], [4.94, 10.42, 50.1], [3.49, 10.42, 47.87], [1.98, 12.58, 47.87], [0.53, 12.58, 45.65], [4.94, 10.42, 45.65], [3.49, 10.42, 43.42], [1.98, 12.58, 43.42], [0.53, 12.58, 41.2], [4.94, 10.42, 41.2], [3.51, 10.36, 38.93], [1.99, 12.52, 39.01], [0.43, 12.53, 36.89], [4.85, 10.36, 36.57], [3.35, 10.64, 34.31], [1.86, 12.77, 34.74], [2.99, 1.77, 56.22], [1.75, 3.93, 57.05], [0.56, 3.94, 54.65], [4.95, 1.77, 54.48], [3.46, 1.77, 52.29], [1.95, 3.93, 52.35], [0.53, 3.92, 50.1], [4.94, 1.76, 50.1], [3.49, 1.76, 47.87], [1.98, 3.92, 47.87], [0.53, 3.92, 45.65], [4.94, 1.76, 45.65], [3.49, 1.76, 43.42], [1.98, 3.92, 43.42], [0.53, 3.92, 41.2], [4.94, 1.76, 41.2], [3.42, 1.76, 39.06], [2.0, 3.97, 38.99], [0.53, 4.05, 36.77], [4.99, 1.79, 36.97], [3.31, 2.0, 34.96], [2.77, 4.68, 35.22]], "largest_force_eV_per_A": 0.042}, "notes_on_the_results": {"warnings": ["CdSnP₂'s bare levels, and so the dipole, are those of its partly filled plane, and may be far from a real surface's. So may the line-up, where the crystals hardly bond.", "The joined cell has rearranged, moving an atom of Al in AlSb by 1.7 Å, and another search could end elsewhere."]}, "run_times": ["structure search with the learned potential PET-MAD and D3 (146 atoms): 371 s on 16 vCPUs (AMD EPYC).", "r²SCAN+rVV10 potentials and edges of a bulk crystal in our DFT code, 2 runs (2 to 8 atoms): 8 to 12 s each on 16 vCPUs (AMD EPYC).", "HSE06 band edges of a bulk crystal in our DFT code, 2 runs (2 to 8 atoms): 9 to 15 s each on 16 vCPUs (AMD EPYC).", "r²SCAN+rVV10 relaxation of a slab in our DFT code, 5 runs (66 to 146 atoms): 120 to 898 s each on 16 vCPUs (AMD EPYC, Intel Xeon).", "r²SCAN+rVV10 single point of a slab in our DFT code, 5 runs (66 to 146 atoms): 51 to 276 s each on 16 vCPUs (Intel Xeon)."]}